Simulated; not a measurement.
{"formula": "Ba2YBiO6", "space_group": "C2/m", "property": "phonon spectrum", "method": {"name": "harmonic phonons by finite displacements in r²SCAN", "program": "The DFT code for the forces and phonopy 4.13 for the interpolation, with our own scripts for the force constants and sums", "known_error": "In our tests of r²SCAN on insulators without moments, the highest optical frequency at Γ, without any longitudinal shift, was typically 1.3% from the measured one (91 crystals) and the entropy at 298 K 1.2% (62), with nine in ten within about 6 and 4%, but one soft polar mode was 30% too low."}, "notes": ["The force constants are from frozen waves at 6 distinct wavevectors, on a superlattice that is at least 12 Å across.", "The LO–TO splitting is from Born charges and ε∞ found by perturbation theory with r²SCAN.", "The sums over the modes are given whether or not the crystal survives to each temperature, and leave out anharmonicity and thermal expansion.", "An instability between the calculated wavevectors could be missed, as could a weak one to a uniform strain.", "The Debye temperature is that of a Debye spectrum with the same mean frequency, and can lie far from the usual one, which rests on the sound waves.", "A negative frequency is an imaginary one.", "Wavevectors q are in the reciprocal axes of the conventional cell.", "The vibrations are calculated without spin–orbit coupling, which can shift them with such heavy atoms.", "The remaining notes are on the crystal's structure and ground state.", "The gap in r²SCAN is typically 20 to 30% too narrow, by our tests."], "caution": "Some of these results are doubtful; see the notes after them.", "structure": {"cell": {"a": 10.509, "b": 6.069, "c": 6.102, "beta": 125.39}, "sites": [["Ba", "4i", 0.2494, 0, 0.7468], ["Y", "2a", 0, 0, 0], ["Bi", "2d", 0, 0.5, 0.5], ["O", "4i", 0.2578, 0, 0.2054], ["O", "8j", 0.0277, 0.2566, 0.286]], "relaxed_in": "r²SCAN", "starting_structure": "a guess, made by putting other elements into another crystal's structure, and relaxing or resizing it with learned potentials"}, "values": {"has_imaginary_modes": false, "highest_frequency_cm-1": 691, "optical_frequencies_at_gamma_cm-1": [38, 46, 96, 96, 98, 102, 103, 115, 149, 191, 206, 212, 217, 217, 237, 249, 256, 266, 322, 328, 338, 522, 523, 546, 547, 554, 691], "frequencies_at_zone_boundary_cm-1": {"q = (1, 0, 0)": [33, 70, 76, 87, 91, 96, 102, 102, 119, 123, 180, 187, 189, 213, 219, 227, 234, 244, 271, 291, 293, 310, 377, 389, 524, 541, 544, 551, 648, 686], "q = (0, 0, 1/2)": [65, 67, 76, 76, 83, 88, 113, 113, 133, 139, 152, 156, 171, 206, 215, 220, 228, 259, 274, 275, 293, 305, 377, 383, 501, 503, 557, 557, 665, 684], "q = (1, 0, 1/2)": [66, 69, 76, 81, 83, 86, 101, 120, 132, 134, 153, 166, 169, 204, 215, 221, 234, 244, 268, 284, 299, 306, 380, 380, 502, 503, 555, 558, 665, 684], "q = (1/2, 1/2, 0)": [69, 73, 79, 79, 88, 90, 120, 121, 132, 141, 149, 166, 205, 206, 213, 217, 223, 235, 277, 292, 298, 312, 363, 369, 501, 508, 556, 560, 663, 684], "q = (1/2, 1/2, 1/2)": [73, 74, 76, 78, 78, 92, 99, 100, 123, 136, 185, 189, 198, 203, 205, 219, 235, 254, 276, 281, 296, 299, 376, 393, 524, 544, 546, 549, 652, 684]}, "dispersion_cm-1": {"(ζ, 0, 0)": {"ζ = 0": [0, 0, 0, 38, 46, 96, 97, 98, 102, 115, 126, 149, 191, 206, 217, 217, 233, 240, 249, 265, 322, 328, 338, 363, 522, 523, 546, 554, 648, 691], "ζ = 1/2*": [-9, 56, 74, 83, 87, 87, 101, 102, 110, 117, 139, 178, 200, 201, 219, 225, 226, 236, 255, 272, 313, 329, 354, 375, 520, 522, 542, 549, 648, 688], "ζ = 1": [33, 70, 76, 87, 91, 96, 102, 102, 119, 123, 180, 187, 189, 213, 219, 227, 234, 244, 271, 291, 293, 310, 377, 389, 524, 541, 544, 551, 648, 686]}, "(0, ζ, 0)": {"ζ = 0": [0, 0, 0, 38, 46, 96, 98, 102, 103, 115, 125, 149, 191, 206, 212, 217, 237, 240, 256, 266, 322, 328, 338, 355, 522, 523, 547, 554, 649, 691], "ζ = 1/2*": [65, 69, 78, 87, 91, 99, 101, 127, 130, 135, 145, 173, 199, 205, 216, 221, 232, 246, 260, 281, 302, 320, 360, 374, 511, 526, 541, 567, 662, 685], "ζ = 1": [33, 70, 76, 87, 91, 96, 102, 102, 119, 123, 180, 187, 189, 213, 219, 227, 234, 244, 271, 291, 293, 310, 377, 389, 524, 541, 544, 551, 648, 686]}, "(0, 0, ζ)": {"ζ = 0": [0, 0, 0, 38, 46, 96, 97, 98, 102, 106, 130, 149, 191, 206, 213, 217, 233, 243, 249, 260, 322, 328, 338, 373, 522, 523, 546, 550, 652, 691], "ζ = 1/4*": [42, 47, 76, 79, 87, 91, 97, 103, 107, 114, 116, 160, 185, 214, 215, 228, 230, 246, 250, 258, 314, 322, 355, 381, 510, 512, 554, 554, 656, 689], "ζ = 1/2": [65, 67, 76, 76, 83, 88, 113, 113, 133, 139, 152, 156, 171, 206, 215, 220, 228, 259, 274, 275, 293, 305, 377, 383, 501, 503, 557, 557, 665, 684]}}, "density_of_states": {"bin_width_cm-1": 40, "percent_of_modes": [1, 10, 17, 9, 8, 13, 9, 7, 2, 6, 0, 0, 4, 9, 0, 0, 3, 3]}, "mean_frequency_cm-1": 265, "mean_frequency_by_element_cm-1": {"Ba": 93, "Y": 205, "Bi": 169, "O": 349}, "debye_temperature_of_the_mean_frequency_K": 509, "widest_gap_cm-1": 108, "branch_groups": [{"branches": 24, "range_cm-1": [0, 393], "kinetic_energy_percent": {"O": 51, "Ba": 25, "Y": 12, "Bi": 12}}, {"branches": 4, "range_cm-1": [501, 567], "kinetic_energy_percent": {"O": 98}}, {"branches": 1, "range_cm-1": [646, 665], "kinetic_energy_percent": {"O": 97}}, {"branches": 1, "range_cm-1": [679, 691], "kinetic_energy_percent": {"O": 98}}], "zero_point_energy_meV_per_atom": 49.3, "vibrational_free_energy_meV_per_atom": {"50 K": 49, "100 K": 46, "200 K": 31, "298 K": 8, "600 K": -104, "1000 K": -310}, "vibrational_entropy_J_per_K_mol_atoms": {"50 K": 2.8, "100 K": 8.7, "200 K": 19.2, "298 K": 27.1, "600 K": 42.9, "1000 K": 55.3}, "isochoric_heat_capacity_J_per_K_mol_atoms": {"50 K": 5.6, "100 K": 11.8, "200 K": 18.2, "298 K": 21.1, "600 K": 23.8, "1000 K": 24.5}, "isochoric_specific_heat_at_298_K_J_per_g_K": 0.316, "mean_on_site_force_constant_N_per_m": {"Ba": 86, "Y": 251, "Bi": 490, "O": 145}, "rms_displacement_along_one_axis_at_298_K_Å": null, "rms_displacement_along_one_axis_at_0_K_Å": null, "rms_displacement_by_axis_at_298_K_Å": null}, "ground_state": {"method": "r²SCAN", "program": "dft", "energy_above_hull_meV_per_atom": 0, "magnetic_order": "none"}, "notes_on_the_results": {"notes": ["No mode is imaginary at the wavevectors that were calculated. Between them the interpolation dips to 16i cm⁻¹ in a few modes, which is probably its own error. Calculated directly at q = (2/5, 0, 0), where it gave 15i, the lowest mode is 24 cm⁻¹.", "The optical frequencies at Γ are without the shift of the longitudinal modes, which takes none above the highest.", "The zone's boundary is listed only where a wave doubles the cell. The softest mode there has 51% of its kinetic energy on O and 49% on Ba. O moves furthest.", "The displacements are unsettled and may be far off, and the sums at 50 to 200 K are less sure than the rest, since they rest on the longest waves, which the interpolation makes too soft.", "The dispersion's lines are in the reciprocal axes of the conventional cell, and run from Γ up to the wave that doubles the primitive cell. A point with * is interpolated, which is least sure for the lowest branches, and can make a real mode imaginary. At ζ = 0 the longitudinal modes have their shift for that direction. Here the interpolation may well make the lowest modes too soft."]}, "run_times": {"this_property": ["r²SCAN single point, 24 runs (10 atoms): from 20 s (128 k-points) to 46 s (125 k-points) on 4 vCPUs (Intel Xeon), summing to 11 min.", "r²SCAN single point, 72 runs: from 8 s (20 atoms, 64 k-points) to 57 s (50 atoms, 25 k-points) on 16 vCPUs, summing to 20 min.", "r²SCAN DFPT permittivity and Born charges with their ground state (10 atoms, 105 k-points, further k-points of its own for the field's response): 10 s on 16 vCPUs (AMD EPYC).", "phonopy, phonon spectrum and thermal properties from given force constants (10 atoms): 4 s on 4 vCPUs (AMD EPYC).", "phonopy, phonon density of states from given force constants (10 atoms): 3 s on 4 vCPUs (AMD EPYC).", "phonopy, phonon dispersion from given force constants (10 atoms): 2 s on 4 vCPUs (AMD EPYC).", "Together these used 6.1 vCPU-hours."]}}